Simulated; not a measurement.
{"formula": "Ti2Zn3In3", "space_group": "Pmmm", "property": "Bader charges", "method": {"name": "r²SCAN, with Bader's analysis of the density", "program": "our DFT code", "known_error": "In our tests on over 100 crystals, our DFT code's and VASP's mean charges of an element differed by 0.01 e in the median, and by about 0.3 e at most, in perchlorates, where our DFT code's match a calculation with all the electrons."}, "notes": ["A Bader charge is not an oxidation state: in a salt it's usually smaller, and in an alloy it also counts how the atoms share the space.", "Our own script averages the atoms' charges, and gives any maximum of the density on a bond between two like atoms of a non-metal or metalloid to those atoms.", "Electrons between the atoms, as in an electride, count as an atom's unless the density has a maximum there."], "structure": {"cell": {"a": 4.144, "b": 4.147, "c": 8.158}, "sites": [["Ti", "2q", 0, 0, 0.2451], ["Zn", "1e", 0, 0.5, 0], ["Zn", "2t", 0.5, 0.5, 0.2368], ["In", "1b", 0.5, 0, 0], ["In", "1d", 0.5, 0, 0.5], ["In", "1g", 0, 0.5, 0.5]], "relaxed_in": "r²SCAN", "starting_structure": "a guess, made by putting other elements into a known structure and scaling its cell"}, "values": {"mean_charges_e": {"Ti": 1.14, "Zn": -0.36, "In": -0.4}, "mean_basin_volumes_Å3": {"Ti": 12.3, "Zn": 17.0, "In": 21.5}}, "ground_state": {"method": "r²SCAN", "program": "our DFT code", "energy_above_hull_meV_per_atom": 25, "magnetic_order": "none"}, "run_times": {"this_property": ["Our DFT code, r²SCAN single point with Bader charges (8 atoms, 600 k-points): 25 s on 4 vCPUs (AMD EPYC)."]}}